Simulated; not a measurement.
{"material": "P4₂/nmc HfO₂(101) on R-3m RbNdS₂(0001)", "family": "junctions of semiconductors and insulators", "design": {"substrate": "RbNdS2", "film": "HfO2 P4_2/nmc", "fit": 1}, "method": "One abrupt interface between two stoichiometric slabs in vacuum, at 0 K, with the film strained to the substrate. Indices are on the axes of each space group's standard setting. Each crystal was relaxed beforehand in r²SCAN+rVV10 in VASP. The learned potential PET-MAD ranked its faces and endings, and with D3 chose the arrangement, and but for magnetic metals and some other magnets set the film's thinning and inner displacements and each slab's far face, which DFT holds as they are. r²SCAN+rVV10 in our DFT code (PAW, 480 eV, dipole correction) relaxed up to 6 Å on each side of the interface, and the same atoms of each slab alone, for up to three pairs of endings. The values are those of the pair with the highest work of separation less the cost of its two cuts, which is the potential's less what the bare slabs gain in DFT. Band edges are those of the unstrained bulk crystals in HSE06, plus any spin–orbit shift from r²SCAN in VASP, lined up by the atoms' potentials in each slab's middle, and followed to the interface along any field there.", "check_against_measurements": {"summary": "The valence offsets were compared with published measurements on 103 pairs, whatever face was measured, and the conduction offsets on 40, many of them derived from measured gaps. They were 0.91 and 0.93 eV off (root mean square). Half of the valence offsets were within 0.38 eV, but 19 missed by over 1 eV, and the worst by 3.9 eV. Sorted afterwards, those with a face that is said to be made neutral by a partly filled plane, or with a warning of a field, did no better than predicting no change, and those with a gap of over 6 eV were about 1.2 eV off. The work and the dipole are unchecked. About a fifth of the library was added after this comparison: most of its magnets, ordered alloys and semimetals, every crystal of over 24 atoms, and those with Pr, Nd or a noble gas.", "properties": {"valence offset": {"bar": "missed, with a mean error in a change of 0.92 eV, against a bar of 0.35 and 1.76 for predicting no change", "least_change_taken_as_resolved": "0.95 eV"}, "conduction offset": {"bar": "missed, with a mean error in a change of 0.70 eV, against a bar of 0.35 and 1.42 for predicting no change", "least_change_taken_as_resolved": "0.95 eV"}}}, "warnings": ["The 4f electrons of Nd are held in the core, as for a trivalent atom, by pslibrary's PAW files with an added f projector that was set by agreement with VASP.", "In real RbNdS₂, 4f levels can lie inside this gap, which may then be narrower, and neither code has them.", "Nothing tests how far the two crystals would react in time, or whether this interface could be grown. Other faces, endings or oxygen contents can give very different values."], "caution": "Some of these results are doubtful; see the notes after them.", "substrate": {"formula": "RbNdS2", "space_group": "R-3m", "lattice_lengths_A": [4.196, 4.196, 22.913], "face": "(0001)", "cells_in_the_ending": 2, "outer_planes_before_relaxing": "Rb, S₂ at 2.3 Å", "on_the_relaxed_bare_face": "each element's outermost atom lies at a depth of 0.0 Å for Rb, 1.9 Å for S and 3.5 Å for Nd", "hse06_gap_eV": 3.08, "r2scan_rvv10_gap_without_spin_orbit_coupling_eV": 2.53, "spin_orbit_coupling_included": true, "bare_ionisation_energy_eV": 2.46, "bare_electron_affinity_eV": -0.61}, "film": {"formula": "HfO2", "space_group": "P4_2/nmc", "lattice_lengths_A": [3.564, 3.564, 5.152], "face": "(101)", "cells_in_the_ending": 1, "outer_planes_before_relaxing": "O₂, Hf₂ at 0.9 Å, O₂ at 1.6 Å, O₂ at 3.1 Å", "on_the_relaxed_bare_face": "each element's outermost atom lies at a depth of 0.0 Å for O and 0.9 Å for Hf", "note": "The lattice lengths are the unstrained crystal's, and the bare levels the strained film's.", "hse06_gap_eV": 6.3, "r2scan_rvv10_gap_without_spin_orbit_coupling_eV": 5.16, "spin_orbit_coupling_included": true, "bare_ionisation_energy_eV": 8.3, "bare_electron_affinity_eV": 2.0}, "fit": "4 cells of HfO₂(101) on 6 of RbNdS₂(0001), with [1-1-1] along [1-100], in 91.5 Å² and 240 atoms; the film is strained by +1.9% and +0.5% in the plane and −1.1% along its normal", "values": {"valence_offset_eV": -5.46, "conduction_offset_eV": -2.23, "work_of_separation_J_per_m2": 0.19, "shortest_distance_across_A": 3.09, "interface_dipole_eV": 0.38, "alignment": "staggered (type II), with the lower conduction edge in HfO₂ and the higher valence edge in RbNdS₂"}, "standard_errors": {}, "definitions": {"valence_offset_eV": "The film's valence edge less the substrate's.", "conduction_offset_eV": "The film's conduction edge less the substrate's.", "work_of_separation_J_per_m2": "The energy to part the interface into two relaxed slabs, with the film still strained.", "shortest_distance_across_A": "The shortest distance between an atom of the substrate and one of the film.", "interface_dipole_eV": "How far joining raises the film's levels against the substrate's, from where a common vacuum level puts them."}, "search": ["the learned potential PET-MAD, with D3's dispersion, relaxed 32 placings, and has a work of separation of 0.51 J/m² for this one", "RbNdS₂(0001) is made neutral by a partly filled outer plane, and ends, before relaxing and in 2 cells of its face, in Rb, S₂ at 2.3 Å", "HfO₂ ends, before relaxing and in one cell of its face, in O₂, Hf₂ at 0.9 Å, O₂ at 1.6 Å, O₂ at 3.1 Å", "the potential has no spin, and was given La in place of Nd"], "other_endings": [], "bonding": "shortest distance across 3.09 Å (O–Rb, the film's atom first); contacts within 1.17 times their covalent radii and 0.7 Å of both atoms' shortest: O–Rb 5.5 per nm² at 3.09–3.33 Å, Hf–Rb 1.1 per nm² at 3.78 Å", "structure": {"cell_A": [[-6.294, -3.634, 0.0], [6.294, -10.901, 0.0], [0.0, 0.0, 57.6]], "symbols": "Rb S S Nd Nd S S Rb Rb S S Nd Nd S S Rb Rb S S Nd Nd S S Rb Rb S S Nd Nd S S Rb Rb S S Nd Nd S S Rb Rb S S Nd Nd S S Rb Rb S S Nd Nd S S Rb Rb S S Nd Nd S S Rb Rb S S Nd Nd S S Rb O O Hf Hf O O O O Hf Hf O O O O Hf Hf O O O O Hf Hf O O O O Hf Hf O O O O Hf Hf O O O O Hf Hf O O O O Hf Hf O O O O Hf Hf O O O O Hf Hf O O O O Hf Hf O O O O Hf Hf O O O O Hf Hf O O O O Hf Hf O O O O Hf Hf O O O O Hf Hf O O O O Hf Hf O O O O Hf Hf O O O O Hf Hf O O O O Hf Hf O O O O Hf Hf O O O O Hf Hf O O O O Hf Hf O O O O Hf Hf O O O O Hf Hf O O O O Hf Hf O O O O Hf Hf O O O O Hf Hf O O", "substrate_atoms": 72, "positions_from_the_learned_potential_A": [[-0.03, -7.28, 6.7], [-2.08, -8.47, 8.74], [-0.03, -4.86, 8.69], [2.11, -6.05, 10.24], [-2.12, -6.06, 10.32], [0.02, -7.25, 11.86], [2.07, -3.64, 11.86], [0.0, -4.84, 14.11], [-2.1, -8.48, 14.11], [-2.1, -6.06, 16.41], [2.1, -6.06, 16.41], [-4.2, -7.27, 17.93], [0.0, -7.27, 17.93], [0.0, -4.84, 19.46], [-2.1, -8.48, 19.46], [2.1, -6.06, 21.75], [-2.1, -6.06, 21.75], [-0.02, -7.29, 23.93], [-4.16, -7.26, 23.93], [-2.11, -8.48, 25.62], [0.01, -4.84, 25.48], [2.07, -6.06, 27.0], [-2.06, -6.0, 27.1], [0.08, -7.22, 29.17], [-2.13, -3.65, 6.7], [-4.18, -4.83, 8.74], [4.17, -12.13, 8.69], [0.01, -2.41, 10.24], [2.08, -13.33, 10.32], [-2.08, -3.62, 11.86], [6.27, -10.91, 11.86], [-2.1, -1.21, 14.11], [-4.2, -4.84, 14.11], [-4.2, -2.42, 16.41], [-0.0, -2.42, 16.41], [-6.29, -3.63, 17.93], [-2.1, -3.63, 17.93], [-2.1, -1.21, 19.46], [-4.2, -4.84, 19.46], [0.0, -2.42, 21.75], [-4.2, -2.42, 21.75], [-2.11, -3.64, 23.91], [0.02, -14.51, 23.93], [-4.19, -4.85, 25.57], [4.2, -12.09, 25.48], [-0.0, -2.43, 26.94], [-4.17, -2.42, 27.04], [-1.96, -3.37, 29.18], [2.07, -10.92, 6.7], [0.01, -12.1, 8.74], [2.07, -8.49, 8.69], [4.21, -9.68, 10.24], [-0.02, -9.7, 10.32], [2.12, -10.89, 11.86], [4.17, -7.28, 11.86], [2.1, -8.48, 14.11], [0.0, -12.11, 14.11], [-0.0, -9.69, 16.41], [4.2, -9.69, 16.41], [-2.1, -10.9, 17.93], [2.1, -10.9, 17.93], [2.1, -8.48, 19.46], [0.0, -12.11, 19.46], [4.2, -9.69, 21.75], [0.0, -9.69, 21.75], [2.06, -10.91, 23.93], [-2.09, -10.89, 23.96], [-0.04, -12.13, 25.6], [2.11, -8.49, 25.53], [4.15, -9.73, 27.06], [0.02, -9.68, 27.1], [1.92, -11.12, 29.3], [1.89, -11.09, 50.9], [4.86, -9.56, 50.66], [-0.3, -11.21, 49.96], [-0.34, -0.39, 50.08], [0.85, -12.85, 49.4], [3.79, -11.42, 49.15], [-0.23, -0.21, 48.03], [-0.44, -11.46, 47.75], [3.86, -11.28, 47.11], [0.7, -13.12, 47.19], [1.86, -11.11, 46.56], [4.8, -9.66, 46.29], [0.79, -12.97, 45.12], [3.71, -11.54, 44.83], [4.87, -9.54, 44.23], [1.72, -11.35, 44.27], [-0.27, -0.27, 43.68], [-0.5, -11.55, 43.38], [1.81, -11.21, 42.22], [4.73, -9.77, 41.93], [-0.4, -11.4, 41.33], [-0.41, -0.51, 41.37], [0.75, -13.04, 40.78], [0.52, -9.78, 40.48], [-0.32, -0.36, 39.32], [-0.55, -11.64, 39.03], [3.76, -11.46, 38.43], [0.61, -13.28, 38.47], [1.77, -11.28, 37.88], [4.69, -9.84, 37.58], [0.64, -13.19, 36.41], [0.47, -9.91, 36.03], [4.76, -9.67, 35.56], [1.59, -11.57, 35.52], [-0.49, -0.48, 34.87], [-0.3, -12.01, 34.47], [2.18, -11.41, 33.53], [4.64, -9.99, 32.89], [-0.57, -11.64, 32.54], [-0.72, -0.93, 32.66], [0.83, -12.86, 31.74], [0.58, -9.89, 31.9], [-1.26, -2.01, 50.9], [-4.59, -4.11, 50.66], [-3.45, -2.13, 49.96], [-3.48, -5.84, 50.08], [-2.29, -3.76, 49.4], [0.64, -2.34, 49.15], [-3.38, -5.66, 48.03], [-3.59, -2.38, 47.75], [0.71, -2.2, 47.11], [-2.45, -4.04, 47.19], [-1.29, -2.03, 46.56], [-4.64, -4.21, 46.29], [-2.36, -3.89, 45.12], [0.56, -2.45, 44.83], [-4.57, -4.08, 44.23], [-1.43, -2.27, 44.27], [-3.42, -5.72, 43.68], [-3.64, -2.46, 43.38], [-1.34, -2.12, 42.22], [-4.71, -4.32, 41.93], [-3.55, -2.32, 41.33], [-3.56, -5.96, 41.37], [-2.4, -3.96, 40.78], [3.67, -11.6, 40.48], [-3.47, -5.81, 39.32], [-3.69, -2.56, 39.03], [0.61, -2.37, 38.43], [-2.54, -4.19, 38.47], [-1.38, -2.19, 37.88], [-4.75, -4.39, 37.58], [-2.29, -4.12, 36.4], [3.6, -11.59, 36.12], [-4.84, -4.19, 35.53], [-1.62, -2.37, 35.65], [-3.57, -5.71, 34.85], [-3.74, -2.65, 34.79], [-1.5, -2.5, 33.62], [-4.9, -4.25, 33.14], [-3.69, -2.41, 32.64], [-3.77, -5.91, 32.78], [-2.56, -4.3, 31.96], [-2.35, -1.38, 31.49], [1.89, -3.83, 50.9], [-1.44, -5.92, 50.66], [-0.3, -3.94, 49.96], [-0.34, -7.66, 50.08], [0.85, -5.58, 49.4], [-2.51, -7.79, 49.15], [-0.23, -7.48, 48.03], [-0.44, -4.19, 47.75], [-2.43, -7.65, 47.11], [0.7, -5.86, 47.19], [1.86, -3.85, 46.56], [-1.5, -6.03, 46.29], [0.79, -5.7, 45.12], [-2.58, -7.9, 44.83], [-1.42, -5.9, 44.23], [1.72, -4.09, 44.27], [-0.27, -7.54, 43.68], [-0.5, -4.28, 43.38], [1.81, -3.94, 42.22], [-1.56, -6.14, 41.93], [-0.4, -4.14, 41.33], [-0.41, -7.77, 41.37], [0.75, -5.78, 40.78], [0.52, -2.52, 40.48], [-0.32, -7.63, 39.32], [-0.55, -4.37, 39.03], [-2.53, -7.82, 38.43], [0.61, -6.01, 38.47], [1.77, -4.01, 37.88], [-1.6, -6.2, 37.58], [0.68, -5.92, 36.41], [0.44, -2.61, 36.06], [-1.59, -6.02, 35.53], [1.57, -4.28, 35.55], [-0.47, -7.76, 34.97], [-0.37, -4.64, 34.57], [2.0, -4.15, 33.51], [-1.71, -6.38, 33.19], [-0.54, -4.38, 32.61], [-0.68, -8.15, 32.78], [0.7, -5.8, 31.82], [0.49, -2.67, 31.91], [-1.26, -9.28, 50.9], [1.71, -7.74, 50.66], [2.84, -5.76, 49.96], [2.81, -9.48, 50.08], [4.0, -7.4, 49.4], [0.64, -9.61, 49.15], [2.91, -9.3, 48.03], [2.7, -6.01, 47.75], [0.71, -9.47, 47.11], [3.84, -7.67, 47.19], [-1.29, -9.3, 46.56], [1.65, -7.85, 46.29], [3.94, -7.52, 45.12], [0.56, -9.72, 44.83], [1.72, -7.72, 44.23], [-1.43, -9.54, 44.27], [2.88, -9.36, 43.68], [2.65, -6.1, 43.38], [-1.34, -9.39, 42.22], [1.58, -7.95, 41.93], [2.74, -5.95, 41.33], [2.74, -9.59, 41.37], [3.9, -7.59, 40.78], [-2.62, -7.97, 40.48], [2.83, -9.44, 39.32], [2.6, -6.19, 39.03], [0.61, -9.64, 38.43], [3.76, -7.83, 38.47], [-1.38, -9.46, 37.88], [1.54, -8.02, 37.58], [4.04, -7.74, 36.4], [-2.71, -7.94, 36.12], [1.51, -7.81, 35.53], [-1.6, -9.61, 35.66], [2.82, -9.33, 34.85], [2.62, -6.25, 34.77], [-1.38, -9.8, 33.65], [1.4, -7.89, 33.28], [2.61, -6.04, 32.64], [2.55, -9.52, 32.79], [3.66, -7.83, 31.99], [-2.34, -8.5, 31.64]], "relaxed_positions_A": [[-0.03, -7.28, 6.7], [-2.08, -8.47, 8.74], [-0.03, -4.86, 8.69], [2.11, -6.05, 10.24], [-2.12, -6.06, 10.32], [0.02, -7.25, 11.86], [2.07, -3.64, 11.86], [0.0, -4.84, 14.11], [-2.1, -8.48, 14.11], [-2.1, -6.06, 16.41], [2.1, -6.06, 16.41], [-4.2, -7.27, 17.93], [0.0, -7.27, 17.93], [0.0, -4.84, 19.46], [-2.1, -8.48, 19.46], [2.1, -6.06, 21.75], [-2.1, -6.06, 21.75], [-0.03, -7.29, 24.06], [-4.17, -7.27, 24.05], [-2.13, -8.49, 25.63], [0.02, -4.84, 25.55], [2.07, -6.07, 27.1], [-2.08, -6.02, 27.14], [-0.01, -7.28, 29.06], [-2.13, -3.65, 6.7], [-4.18, -4.83, 8.74], [4.17, -12.13, 8.69], [0.01, -2.41, 10.24], [2.08, -13.33, 10.32], [-2.08, -3.62, 11.86], [6.27, -10.91, 11.86], [-2.1, -1.21, 14.11], [-4.2, -4.84, 14.11], [-4.2, -2.42, 16.41], [0.0, -2.42, 16.41], [-6.29, -3.63, 17.93], [-2.1, -3.63, 17.93], [-2.1, -1.21, 19.46], [-4.2, -4.84, 19.46], [0.0, -2.42, 21.75], [-4.2, -2.42, 21.75], [-2.11, -3.64, 24.03], [0.02, -14.52, 24.04], [-4.21, -4.86, 25.59], [4.21, -12.1, 25.53], [0.0, -2.41, 27.04], [-4.18, -2.42, 27.1], [-2.02, -3.48, 29.05], [2.07, -10.92, 6.7], [0.01, -12.1, 8.74], [2.07, -8.49, 8.69], [4.21, -9.68, 10.24], [-0.02, -9.7, 10.32], [2.12, -10.89, 11.86], [4.17, -7.28, 11.86], [2.1, -8.48, 14.11], [0.0, -12.11, 14.11], [0.0, -9.69, 16.41], [4.2, -9.69, 16.41], [-2.1, -10.9, 17.93], [2.1, -10.9, 17.93], [2.1, -8.48, 19.46], [0.0, -12.11, 19.46], [4.2, -9.69, 21.75], [0.0, -9.69, 21.75], [2.07, -10.91, 24.05], [-2.09, -10.89, 24.07], [-0.03, -12.13, 25.61], [2.11, -8.48, 25.57], [4.17, -9.72, 27.11], [0.01, -9.7, 27.13], [2.09, -10.99, 29.1], [1.9, -11.09, 50.84], [4.87, -9.55, 50.6], [-0.29, -11.2, 49.89], [-0.32, -0.38, 50.02], [0.87, -12.84, 49.34], [3.8, -11.42, 49.09], [-0.22, -0.2, 47.97], [-0.43, -11.45, 47.69], [3.87, -11.28, 47.05], [0.71, -13.12, 47.13], [1.87, -11.11, 46.5], [4.81, -9.66, 46.22], [0.8, -12.96, 45.06], [3.72, -11.53, 44.77], [4.89, -9.53, 44.17], [1.73, -11.35, 44.21], [-0.26, -0.26, 43.62], [-0.48, -11.54, 43.32], [1.82, -11.2, 42.16], [4.74, -9.76, 41.87], [-0.39, -11.4, 41.27], [-0.4, -0.5, 41.31], [0.76, -13.04, 40.72], [0.54, -9.78, 40.42], [-0.31, -0.35, 39.26], [-0.53, -11.63, 38.97], [3.78, -11.45, 38.37], [0.62, -13.27, 38.41], [1.78, -11.27, 37.82], [4.7, -9.83, 37.52], [0.69, -13.16, 36.36], [0.46, -9.91, 36.04], [4.77, -9.67, 35.44], [1.61, -11.53, 35.47], [-0.45, -0.48, 34.92], [-0.35, -11.9, 34.48], [2.1, -11.43, 33.48], [4.59, -10.03, 33.11], [-0.52, -11.58, 32.49], [-0.69, -0.85, 32.57], [0.73, -13.04, 31.85], [0.6, -9.93, 31.85], [-1.24, -2.0, 50.84], [-4.57, -4.1, 50.6], [-3.44, -2.12, 49.89], [-3.47, -5.83, 50.02], [-2.28, -3.76, 49.34], [0.65, -2.33, 49.09], [-3.36, -5.65, 47.97], [-3.57, -2.37, 47.69], [0.73, -2.19, 47.05], [-2.43, -4.03, 47.13], [-1.27, -2.02, 46.5], [-4.63, -4.21, 46.22], [-2.34, -3.88, 45.06], [0.58, -2.44, 44.77], [-4.56, -4.08, 44.17], [-1.41, -2.26, 44.21], [-3.4, -5.72, 43.62], [-3.63, -2.46, 43.32], [-1.32, -2.12, 42.16], [-4.7, -4.31, 41.87], [-3.54, -2.31, 41.27], [-3.54, -5.95, 41.31], [-2.38, -3.95, 40.72], [3.68, -11.59, 40.42], [-3.45, -5.8, 39.26], [-3.68, -2.55, 38.97], [0.63, -2.37, 38.37], [-2.52, -4.18, 38.41], [-1.37, -2.19, 37.82], [-4.74, -4.38, 37.52], [-2.34, -4.11, 36.35], [3.61, -11.64, 36.09], [-4.78, -4.18, 35.46], [-1.58, -2.38, 35.57], [-3.6, -5.8, 34.85], [-3.7, -2.64, 34.7], [-1.45, -2.42, 33.56], [-4.88, -4.32, 33.18], [-3.67, -2.42, 32.59], [-3.77, -5.93, 32.7], [-2.53, -4.27, 32.0], [-2.38, -1.27, 31.51], [1.9, -3.82, 50.84], [-1.42, -5.92, 50.6], [-0.29, -3.94, 49.89], [-0.32, -7.65, 50.02], [0.87, -5.57, 49.34], [-2.49, -7.78, 49.09], [-0.22, -7.47, 47.97], [-0.43, -4.19, 47.69], [-2.42, -7.64, 47.05], [0.71, -5.85, 47.13], [1.87, -3.84, 46.5], [-1.48, -6.02, 46.22], [0.8, -5.7, 45.06], [-2.57, -7.89, 44.77], [-1.41, -5.89, 44.17], [1.73, -4.08, 44.21], [-0.26, -7.53, 43.62], [-0.48, -4.27, 43.32], [1.82, -3.93, 42.16], [-1.55, -6.13, 41.87], [-0.39, -4.13, 41.27], [-0.4, -7.77, 41.31], [0.76, -5.77, 40.72], [0.54, -2.51, 40.42], [-0.31, -7.62, 39.26], [-0.53, -4.37, 38.97], [-2.52, -7.82, 38.37], [0.62, -6.0, 38.41], [1.78, -4.0, 37.82], [-1.59, -6.2, 37.52], [0.73, -5.89, 36.36], [0.45, -2.63, 36.06], [-1.58, -6.02, 35.45], [1.6, -4.25, 35.47], [-0.44, -7.72, 34.95], [-0.41, -4.58, 34.55], [1.91, -4.15, 33.43], [-1.75, -6.39, 33.25], [-0.48, -4.32, 32.55], [-0.65, -8.03, 32.71], [0.62, -5.92, 31.91], [0.5, -2.65, 31.85], [-1.24, -9.27, 50.84], [1.72, -7.73, 50.6], [2.86, -5.75, 49.89], [2.82, -9.47, 50.02], [4.02, -7.39, 49.34], [0.65, -9.6, 49.09], [2.93, -9.29, 47.97], [2.72, -6.0, 47.69], [0.73, -9.46, 47.05], [3.86, -7.67, 47.13], [-1.27, -9.29, 46.5], [1.67, -7.84, 46.22], [3.95, -7.51, 45.06], [0.58, -9.71, 44.77], [1.74, -7.71, 44.17], [-1.41, -9.53, 44.21], [2.89, -9.35, 43.62], [2.67, -6.09, 43.32], [-1.32, -9.38, 42.16], [1.6, -7.95, 41.87], [2.76, -5.95, 41.27], [2.75, -9.58, 41.31], [3.91, -7.58, 40.72], [-2.61, -7.96, 40.42], [2.84, -9.44, 39.26], [2.62, -6.18, 38.97], [0.63, -9.63, 38.37], [3.77, -7.82, 38.41], [-1.37, -9.45, 37.82], [1.56, -8.01, 37.52], [3.97, -7.72, 36.34], [-2.69, -7.98, 36.08], [1.56, -7.79, 35.46], [-1.56, -9.62, 35.58], [2.77, -9.42, 34.87], [2.62, -6.23, 34.66], [-1.36, -9.71, 33.57], [1.42, -7.97, 33.28], [2.65, -6.04, 32.57], [2.55, -9.56, 32.75], [3.71, -7.84, 32.02], [-2.39, -8.4, 31.66]], "largest_force_eV_per_A": 0.037}, "notes_on_the_results": {"warnings": ["RbNdS₂'s bare levels, and so the dipole, are those of its partly filled plane, and may be far from a real surface's. So may the line-up, where the crystals hardly bond.", "The slab of HfO₂ carries a field, by which its levels are put 0.14 eV lower at the interface than in its middle. The values are less sure for that."]}, "run_times": ["structure search with the learned potential PET-MAD and D3 (240 atoms): 588 s on 16 vCPUs (AMD EPYC).", "r²SCAN+rVV10 potentials and edges of a bulk crystal in our DFT code, 2 runs (4 to 6 atoms): 4 to 6 s each on 16 vCPUs (AMD EPYC).", "HSE06 band edges of a bulk crystal in our DFT code (4 atoms): 14 s on 16 vCPUs (AMD EPYC).", "HSE06 band edges of a bulk crystal in our DFT code (6 atoms): 7 s on 16 vCPUs (AMD EPYC).", "r²SCAN+rVV10 relaxation of a slab in our DFT code, 3 runs (72 to 240 atoms): 197 to 1,418 s each on 16 vCPUs (Intel Xeon).", "r²SCAN+rVV10 single point of a slab in our DFT code, 3 runs (72 to 240 atoms): 62 to 1,339 s each on 16 vCPUs (Intel Xeon)."]}